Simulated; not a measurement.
{"property": "local vibrational modes of a defect", "host": "Hf₀.₅Zr₀.₅O₂ in hafnia's polar orthorhombic form, with Hf and Zr in alternate (001) planes", "formula": "HfZrO4", "defect": "N on a site of O paired with Y on a site of Hf", "symbol": "N_O–Y_Hf", "charge": "+3", "space_group_of_the_host": "Pc", "series": ["Local modes of N on a site of O paired with another defect, in Hf₀.₅Zr₀.₅O₂ in hafnia's polar orthorhombic form, with Hf and Zr in alternate (001) planes", "Local modes of N_O–Y_Hf in Hf₀.₅Zr₀.₅O₂ in hafnia's polar orthorhombic form, with Hf and Zr in alternate (001) planes, by charge", "Local modes of N_O–Y_Hf(+3) across hosts"], "method": "Every value is calculated by DFT, and not measured, in the plane-wave PAW program VASP 6.6.1, and is in the meta-GGA r²SCAN unless it's under another method's name. The cell has 96 sites, on the lattice of r²SCAN in our DFT code, with one mean-value k-point, a cutoff of 500 eV and the PAW files Hf_sv_GW, N_GW_new, O_GW_new, Y_sv and Zr_sv_GW. Its charge has a uniform background, and its forces no correction for that. Each run began with a rough one in PBEsol, from neutral atoms, whose mismatch in charge can set off a BRMIX warning there. The form and spin that it starts from were the lowest at this charge in HSE06, in a search of many sites, shapes and spins in our DFT code, on an earlier build, in which this charge is stable for some Fermi levels. That leaves out states whose carrier spreads into the host's bands. Such a search misses a lower form in about 4% of cases. r²SCAN relaxed that start, and moved the light atom (N#1) by ±0.02 Å along three axes. The other force constants began as the perfect supercell's in r²SCAN, with guessed springs for new bonds. Those that a local mode needs were then calculated, by further moves along it, until at least 95% of it lay along calculated moves. That analysis is by our own code. To compare methods, the screened hybrid HSE06 and the GGAs PBEsol and RPBE were each set to relax the defect in that cell, and to move it there along the highest of those modes, up to three (only the highest of a degenerate set), allowing for a small change in their shape. All keep that one lattice. Each method's own would change its values. There is no dispersion term, spin–orbit coupling, temperature or zero-point expansion of the lattice.", "lab_check": "For modes of heavier atoms, r²SCAN passed a check against 45 measured lines in semiconductors, with none in an oxide. It found no mode for one. Its harmonic values of the rest were 2.0% off on average and 9% at worst, and its changes between defects in one host were 8% off, with the right sign in 269 of the 270 that were over 3%. HSE06 was about 2% off, and PBEsol and RPBE 3 to 4% too low. Over both H and heavier atoms, 45 isotope shifts were 4.6% off. Most of the measured lines were read in abstracts, reviews and tables, and no mode in a gap of the host's bands was among them.", "known_error": "In 95 defects in oxides, nitrides and other crystals with wide gaps, a cell of about twice this size changed local modes by 0.5% on average and 2.6% at most, but for one that relaxed otherwise. A 2×2×2 k-mesh changed those of about 120 defects by 0.2% on average and 3% at most. Harder PAW files at 950 eV changed 115 defects' modes by 0.5% on average and 7% at most. Moving every atom changed three defects' by at most 0.2%. A mode near a band's edge can count as local in one cell and not in another, and one can be missed if it's weakly localised, above all in a gap, or if it lies mostly on a displaced neighbour. Under 1,000 cm⁻¹ HSE06's values, which come from its forces, are now and then rough. ", "definitions": "A local mode here lies outside the perfect crystal's phonon bands (over 1% above their top, or in a gap and 2.5% clear of them), and has at least 30% of its kinetic energy on the light atoms and their neighbours. The defect's other atoms may have modes of their own, which are given apart, and only where they were calculated and lie over 2% above the bands. The point group is that of the atoms within about 3 Å of the defect, to 0.05 Å. Modes that it makes degenerate are given as one, at their mean, since the cell's shape and its k-points can split them, and can lower the point group too. Wavenumbers are harmonic unless they're called anharmonic, and are for each element's commonest isotope. Whether a mode shows in infrared absorption or Raman scattering isn't calculated. A light atom's force constants and own wavenumbers are with every other atom held, along its three principal axes, and aren't lines of a spectrum. Its quartiles are those of the wavenumbers among which its kinetic energy along that axis is shared once all atoms move. Inside the host's bands these are rough, since they rest mostly on the perfect crystal's force constants, and are no sharp lines. A small v is a vacancy.", "structure_in_r²SCAN": {"shape": "One N lies between the sites, with 2 O at 1.34 to 1.36 Å, 2 Zr at 2.26 to 2.74 Å and 1 Y at 2.34 Å. One Y lies on a 7-fold site of Hf, with 7 O at 2.10 to 2.74 Å and 1 N at 2.34 Å. A 3-fold site of O is empty, 1.64 Å from the N and 2.17 Å from the Y. Those two atoms are 2.34 Å apart.", "point_group": "C1", "atoms_Å": {"N#1": "0.000 0.000 0.000", "O#2": "0.167 -0.244 -1.303", "O#3": "1.188 -0.125 0.654", "Zr#4": "-0.844 1.762 -1.131", "Y#5": "-0.547 -1.405 1.785", "Zr#6": "2.089 -1.437 -1.049"}, "largest_force_left_eV/Å": 0.004}, "electrons_in_r²SCAN": {"net_spin_μB": 1, "moments_in_the_atoms'_spheres_μB": {"N#1": 0.43, "O#2": 0.18, "O#3": 0.1}, "least_gap_within_one_spin_at_the_k_point_eV": 1.8, "energies_of_other_net_spins_above_it_unrelaxed_eV": {"3 μB": 4.61}}, "top_of_the_host's_phonon_bands_in_r²SCAN": "784 cm⁻¹, from the force constants of a perfect cell of 144 sites. Those lack the long-range field of the longest longitudinal optical waves, which may lie higher, or in a gap. Without that field a gap among the optical bands can also close, and a mode in it then isn't listed.", "local_modes": [{"r²SCAN_wavenumber_cm⁻¹": 1132, "degeneracy": 1, "lies": "44% above the host's phonon bands", "shares_of_its_kinetic_energy": {"N#1": 0.56, "O#2": 0.34, "O#3": 0.09}, "moves_for_a_longest_of_1": {"N#1": "-0.67 0.22 0.71", "O#2": "0.21 -0.17 -0.67", "O#3": "0.37 -0.04 0.09"}, "changes_of_bonds_with_those_moves": {"N#1–O#2": 1.53, "N#1–O#3": 0.63, "N#1–Y#5": -0.58, "N#1–Zr#6": 0.9}, "isotopes_in_r²SCAN": [{"change": "¹⁵N in place of ¹⁴N at N#1", "wavenumber_cm⁻¹": 1111, "shift_cm⁻¹": -21.3}, {"change": "¹⁸O in place of ¹⁶O at O#2", "wavenumber_cm⁻¹": 1112, "shift_cm⁻¹": -20.8}], "by_method_cm⁻¹": {"r²SCAN": 1132, "HSE06": 1220, "PBEsol": 1106, "RPBE": 1089}, "methods'_range_as_%_of_their_mean": 11.5}, {"r²SCAN_wavenumber_cm⁻¹": 975, "degeneracy": 1, "lies": "24% above the host's phonon bands", "motion": "It mainly stretches O#3–N#1.", "shares_of_its_kinetic_energy": {"N#1": 0.62, "O#3": 0.28, "O#2": 0.07}, "moves_for_a_longest_of_1": {"N#1": "-0.68 0.15 -0.71", "O#2": "0.01 0.08 0.30", "O#3": "0.58 -0.02 0.26"}, "changes_of_bonds_with_those_moves": {"N#1–O#2": -0.89, "N#1–O#3": 1.59, "N#1–Zr#4": -0.76, "N#1–Y#5": 0.49, "N#1–Zr#6": 0.33}, "isotopes_in_r²SCAN": [{"change": "¹⁵N in place of ¹⁴N at N#1", "wavenumber_cm⁻¹": 955, "shift_cm⁻¹": -20.1}, {"change": "¹⁸O in place of ¹⁶O at O#3", "wavenumber_cm⁻¹": 959, "shift_cm⁻¹": -15.8}], "by_method_cm⁻¹": {"r²SCAN": 975, "HSE06": 1081, "PBEsol": 982, "RPBE": 943}, "methods'_range_as_%_of_their_mean": 13.8}], "light_atoms_in_r²SCAN": [{"atom": "N#1", "neighbours_Å": {"O#2": 1.336, "O#3": 1.362, "Zr#4": 2.257, "Y#5": 2.337, "Zr#6": 2.744}, "principal_axes": [{"axis": "0.71 -0.21 -0.67", "force_constant_eV/Å²": 41.4, "own_wavenumber_cm⁻¹": 897, "quartiles_cm⁻¹": [380, 1130, 1130]}, {"axis": "0.63 -0.22 0.74", "force_constant_eV/Å²": 32.6, "own_wavenumber_cm⁻¹": 795, "quartiles_cm⁻¹": [310, 980, 980]}, {"axis": "-0.31 -0.95 -0.02", "force_constant_eV/Å²": 9.8, "own_wavenumber_cm⁻¹": 436, "quartiles_cm⁻¹": [340, 470, 490]}]}], "bonds_by_method_Å": {"mean from N#1 to O#2 and O#3": {"r²SCAN": 1.349, "HSE06": 1.329, "PBEsol": 1.349, "RPBE": 1.361}}, "host_crystal": {"primitive_cell_Å": ["0.0000 5.0511 0.0000", "-0.0077 0.0000 5.0781", "5.2654 0.0000 -0.0080"], "supercell_matrices": {"96 sites": [[0, 0, 2], [1, 2, 0], [-2, 0, 1]]}}, "run_times": ["r²SCAN relaxation, force constants and local modes, in VASP, in the small cell (96 atoms): 11,798 s on 16 vCPUs (Intel Xeon).", "HSE06 relaxation and displacements, in VASP, in the small cell (96 atoms): 17,765 s on 32 vCPUs (AMD EPYC).", "PBEsol relaxation and displacements, in VASP, in the small cell (96 atoms): 1,962 s on 16 vCPUs (AMD EPYC).", "RPBE relaxation and displacements, in VASP, in the small cell (96 atoms): 2,593 s on 16 vCPUs (AMD EPYC).", "r²SCAN single point at another spin, in VASP, in the small cell (96 atoms): 396 s on 16 vCPUs (Intel Xeon)."]}